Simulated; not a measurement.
{"formula": "LaNi2Au3", "space_group": "Imm2", "property": "Bader charges", "method": {"name": "r²SCAN, with Bader's analysis of the density", "program": "our DFT code", "known_error": "In our tests on over 100 crystals, our DFT code's and VASP's mean charges of an element differed by 0.01 e in the median, and by about 0.3 e at most, in perchlorates, where our DFT code's match a calculation with all the electrons."}, "notes": ["Sites are numbered by element in the order of the structure's list, and are given only where an element's atoms differ by 0.05 e or more.", "A Bader charge is not an oxidation state: in a salt it's usually smaller, and in an alloy it also counts how the atoms share the space.", "Our own script averages the atoms' charges, and gives any maximum of the density on a bond between two like atoms of a non-metal or metalloid to those atoms.", "Electrons between the atoms, as in an electride, count as an atom's unless the density has a maximum there.", "The values leave out spin–orbit coupling."], "structure": {"cell": {"a": 5.487, "b": 5.29, "c": 7.249}, "sites": [["La", "2a", 0, 0, 0], ["Ni", "4d", 0, 0.2551, 0.3721], ["Au", "2b", 0, 0.5, 0.7277], ["Au", "4c", 0.2489, 0, 0.6145]], "relaxed_in": "r²SCAN", "starting_structure": "a guess, made by putting other elements into a structure that a learned potential had relaxed, and scaling its cell"}, "values": {"mean_charges_e": {"La": 1.61, "Ni": -0.01, "Au": -0.53}, "charges_of_unlike_sites_e": {"Au1": -0.48, "Au2": -0.56}, "mean_basin_volumes_Å3": {"La": 18.8, "Ni": 13.1, "Au": 20.1}}, "ground_state": {"method": "r²SCAN", "program": "our DFT code", "energy_above_hull_meV_per_atom": 93, "magnetic_order": "none"}, "run_times": {"this_property": ["Our DFT code, r²SCAN single point with Bader charges (6 atoms, 10×10×10 k-mesh): 41 s on 4 vCPUs (AMD EPYC)."]}}